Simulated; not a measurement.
{"formula": "Hf3PdPt12", "space_group": "P4/mmm", "property": "electric field gradients and quadrupole couplings", "method": {"name": "r²SCAN", "program": "dft", "known_error": "In our tests on 74 crystals, 83 quadrupole couplings of various elements lay typically 10% from the measured ones, and within 25% four times in five, though small ones can be far off."}, "notes": ["Spin–orbit coupling is left out, which can move the gradients at and beside Hf and Pt. In our tests it moved some heavy elements' by next to nothing, and Bi's in Bi₂Se₃ by over half."], "caution": "Some of these results are doubtful; see the notes after them.", "structure": {"cell": {"a": 3.984, "c": 15.996}, "sites": [["Hf", "1a", 0, 0, 0], ["Hf", "2g", 0, 0, 0.2554], ["Pd", "1b", 0, 0, 0.5], ["Pt", "1c", 0.5, 0.5, 0], ["Pt", "1d", 0.5, 0.5, 0.5], ["Pt", "2h", 0.5, 0.5, 0.2495], ["Pt", "4i", 0, 0.5, 0.1251], ["Pt", "4i", 0, 0.5, 0.3744]], "relaxed_in": "r²SCAN", "starting_structure": "a guess, made by putting other elements into another crystal's structure, and relaxing or resizing it with learned potentials"}, "values": {"sites": null}, "ground_state": {"method": "r²SCAN", "program": "dft", "energy_above_hull_meV_per_atom": 3, "magnetic_order": "none"}, "notes_on_the_results": {"notes": ["The gradients are for atoms at rest. Vzz is the tensor's principal value of largest size, in 10²¹ V/m², and η its asymmetry. A site's number counts its element's sites in the structure's order. None is given as a value, since a gradient at Pt didn't settle.", "At Pt1, Vzz = −9.78 along c and η = 0.", "The gradient at Pt2 didn't settle, since its Vzz of about +3.14 changes by 1.51 on a coarser mesh of k-points.", "At Pt3, Vzz = −11.9 along c and η = 0.", "At Pt4, Vzz = −10.2 at right angles to c and η = 0.17.", "At Pt5, Vzz = −3.19 at right angles to c and η = 0.61. A coarser mesh of k-points changes it by 19%.", "By Löwdin's projections, Pt1's d orbitals hold 8.97 electrons, and dxy + dx²−y² − (dxz + dyz)/2 − dz² is −0.01, with z along the axis of Vzz; Pt3's d orbitals hold 8.96 electrons, and dxy + dx²−y² − (dxz + dyz)/2 − dz² is +0.01, with z along the axis of Vzz; Pt4's d orbitals hold 8.98 electrons, and dxy + dx²−y² − (dxz + dyz)/2 − dz² is 0.00, with z along the axis of Vzz. These counts move charge from anions to cations, so they compare only between sites with like neighbours, and to about 0.03 electron. A positive imbalance makes Vzz more positive, but uneven p orbitals, which aren't counted, often outweigh it.", "Vzz at other sites: Hf1 −0.41, Hf2 −1.62, Pd −2.36. Vzz at Pd is unsure, since it changes much with the k-points.", "At another element's site that isn't called unsure, a coarser mesh of k-points may change the gradient by up to a quarter, or by 0.04 × 10²¹ V/m² where it is small."]}, "run_times": {"this_property": ["r²SCAN single point with electric field gradients (16 atoms, 768 k-points, 800 eV cutoff): 93 s on 16 vCPUs (Intel Xeon).", "r²SCAN single point with electric field gradients (16 atoms, 324 k-points, 800 eV cutoff): 3.1 min on 4 vCPUs (Intel Xeon).", "r²SCAN single point (16 atoms, 864 k-points): 45 s on 16 vCPUs (Intel Xeon).", "Together these used 49 vCPU-minutes."]}}